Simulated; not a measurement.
{"title": "Pd dissolved in Ta₅N₆", "series": ["Guests in Ta₅N₆, between the sites", "Guests in Ta₅N₆, on the N site", "Guests in Ta₅N₆, on the Ta site", "Pd in conducting nitrides, between the sites", "Pd in conducting nitrides, on a metal's site", "Pd in conducting nitrides, on a non-metal's site"], "method": "Plane-wave PAW DFT in our DFT code, in a neutral periodic cell of the ideal crystal, of fixed size, at 0 K, with no zero-point energy or spin–orbit coupling. The learned potentials PET-MAD-S 1.6 and PET-OMat-S 1.0 proposed starting structures, and give none of the values. r²SCAN relaxed them with quicker settings: a 2×2×1 k-mesh, a smearing of 0.2 eV, coarser grids, larger cores for a host's late metals, and plane waves that fade out around 390 eV. r²SCAN's energies are single points at those structures, on a 7×7×3 mesh (interpolated from a coarser one) with that cutoff at 510 eV and a search for lower electronic and magnetic states, and are extrapolated from a smearing of 0.1 eV to none. PBEsol, RPBE and optB86b-vdW gave single points on the coarse mesh, with spin only where r²SCAN has moments and with those structures stretched to each one's own lattice, and take r²SCAN's correction for the mesh. Tantalum has 13 valence electrons.", "definitions": "A solution energy is that of putting one guest atom in the crystal, and is positive where that costs energy. The guest comes from face-centred cubic Pd. A removed host atom joins its own pure element (body-centred cubic Ta; N₂ gas), so energies for different sites aren't for one equilibrium. A relaxation volume is by how much the defect would swell the crystal at a fixed shape (which the bulk modulus also assumes), from the cell's pressure. The strain energy is roughly what that swelling would take off the solution energy, and hasn't been taken off.", "known_errors": "These solution energies haven't been checked against measurements. In tests, a final mesh 1.6 times as dense moved 9 solution energies by 0.03 eV on average (0.9% of their size, and 0.06 eV at most). Cells of twice the size moved 15 solution energies by 0.05 eV on average (1.4% of their size, and 0.19 eV at most). VASP in our DFT code's place moved 9 solution energies by 0.01 eV on average (0.3% of their size, and 0.03 eV at most).", "host": {"name": "Ta₅N₆", "structure": "Nb₅N₆ type, with ordered metal vacancies", "space_group": "P6_3/mcm (193)", "r²SCAN lattice constants, Å": [5.186, 5.186, 10.42], "r²SCAN bulk modulus, GPa": 306, "supercell": "176 sites, at least 10.37 Å from their images", "formation energy, eV per atom": {"r²SCAN": -1.3, "PBEsol": -1.31, "RPBE": -0.93, "optB86b-vdW": -1.3}, "r²SCAN mean Bader charges, e": {"Ta": 2.05, "N": -1.71}}, "sites": {"on the Ta site": {"solution energy, eV": {"against pure Ta": {"r²SCAN": 3.17, "PBEsol": 3.77, "RPBE": 3.11, "optB86b-vdW": 3.56}}, "agreement": "r²SCAN, PBEsol, RPBE and optB86b-vdW put it from 3.11 to 3.77 eV, a spread of 21% of r²SCAN's value.", "in r²SCAN": {"guest's nearest atoms' distances, Å": {"N": [2.26, 2.27, 2.28, 2.28, 2.3, 2.3], "Ta": [2.74, 2.74, 2.78]}, "guest's Bader charge, e": 0.36, "guest's Bader volume, Å³": 13.3, "guest's moment, μB": 0.0, "relaxation volume, Å³": 4.5, "those distances in the perfect crystal, Å": {"N": [2.13, 2.13, 2.13, 2.13, 2.13, 2.13]}, "guest's distance from the site, Å": 0.03, "largest move of a host atom, Å": 0.24, "strain energy of the fixed cell, eV": 0.01, "atoms around the guest (x y z from it, Å)": "N 1.79 0.08 1.39; N 0.82 -1.59 -1.39; N 0.93 1.55 -1.39; N -0.88 -1.58 1.39; N -0.98 1.55 1.38; N -1.83 0.07 -1.39; Ta 2.36 1.39 -0.01; Ta -0.03 -2.74 0.00; Ta -2.41 1.39 0.00; Ta 0.89 -1.48 2.63; Ta 1.72 -0.03 -2.63; Ta 0.81 1.55 2.63; Ta -0.94 -1.48 -2.63; Ta -1.77 -0.04 2.63; Ta -0.86 1.55 -2.63", "each Wyckoff site's energy over the lowest, with the quicker settings, eV": [["4d", 0.0], ["6g", 0.93]]}}, "on the N site": {"solution energy, eV": {"against pure N": {"r²SCAN": 3.73, "PBEsol": 3.75, "RPBE": 3.2, "optB86b-vdW": 3.72}}, "agreement": "r²SCAN, PBEsol, RPBE and optB86b-vdW put it from 3.20 to 3.75 eV, a spread of 15% of r²SCAN's value.", "in r²SCAN": {"guest's nearest atoms' distances, Å": {"N": [2.36, 2.36, 2.45, 2.45, 3.03], "Ta": [2.56, 2.56, 2.62, 2.62]}, "guest's Bader charge, e": -0.43, "guest's Bader volume, Å³": 15.2, "guest's moment, μB": 0.0, "relaxation volume, Å³": 6.7, "those distances in the perfect crystal, Å": {"Ta": [2.13, 2.13, 2.18, 2.18, 2.19], "N": [2.68]}, "guest's distance from the site, Å": 1.33, "largest move of a host atom, Å": 0.11, "strain energy of the fixed cell, eV": 0.02, "atoms around the guest (x y z from it, Å)": "N -1.59 -1.58 0.73; N -1.59 1.59 0.73; N 0.23 1.57 -1.86; N 0.24 -1.57 -1.86; Ta 2.03 -1.47 -0.49; Ta 2.03 1.48 -0.49; Ta 0.16 1.52 2.14; Ta 0.16 -1.51 2.14; N -2.43 0.00 -1.81; Ta -0.61 -3.01 -0.56; Ta -0.62 3.01 -0.56; Ta -2.34 0.00 2.09; N 1.04 -2.96 0.74; N 1.04 2.97 0.74; N 2.76 0.00 -1.83; Ta 1.03 0.00 -3.18"}}, "added, as an interstitial": {"solution energy, eV": {"r²SCAN": 4.05, "PBEsol": 3.99, "RPBE": 4.19, "optB86b-vdW": 3.96}, "agreement": "r²SCAN, PBEsol, RPBE and optB86b-vdW put it from 3.96 to 4.19 eV, a spread of 6% of r²SCAN's value.", "in r²SCAN": {"form": "The guest lies off the sites, 1.8 Å from the nearest.", "guest's nearest atoms' distances, Å": {"N": [2.02, 2.33, 2.33, 2.34, 2.35, 2.6]}, "guest's Bader charge, e": 0.24, "guest's Bader volume, Å³": 13.2, "guest's moment, μB": 0.0, "relaxation volume, Å³": 10.7, "atoms around the guest (x y z from it, Å)": "N 0.78 -1.39 -1.23; N 1.70 0.28 1.56; N 0.72 1.92 -1.11; N -1.13 -1.34 1.56; N -2.05 0.32 -1.11; N -1.08 1.84 1.48; Ta 2.40 -1.25 0.20; Ta -0.15 -2.71 0.20; Ta 1.49 0.30 -2.48; Ta -1.04 -1.16 -2.48; Ta 2.55 1.85 0.19; Ta 0.67 -1.20 2.86; Ta -2.90 -1.30 0.19; Ta -1.04 1.76 -2.45; Ta -0.18 3.32 0.20; Ta -2.82 1.80 0.20; N 3.18 0.29 -1.10; Ta 0.68 1.72 2.84; Ta -1.85 0.26 2.84; N -1.87 -2.63 -1.10; N 1.53 -2.68 1.50", "strain energy of the fixed cell, eV": 0.06}}}, "notes_on_the_results": {"doubts": ["In r²SCAN this ideal crystal would gain by forming vacancies at any chemical potentials, so a real one probably differs from it, and nothing is given for an equilibrium."]}, "run_times": ["r²SCAN relaxation of the perfect supercell, in our DFT code (176 atoms): 78 s on 16 vCPUs (AMD EPYC).", "r²SCAN single points at the full cutoff, on the fine mesh with a search for lower electronic states, and on the coarse mesh, in our DFT code (176 atoms): 936 s on 32 vCPUs (Intel Xeon).", "single points in PBEsol, RPBE, optB86b-vdW, in our DFT code (176 atoms): 136 s on 8 vCPUs (AMD EPYC).", "relaxations of a reference crystal or molecule in each functional, in our DFT code, 8 runs (1 to 22 atoms): 5 to 45 s each on 8 vCPUs (AMD EPYC, Intel Xeon).", "a search for single sites' forms with the learned potential PET-MAD-S 1.6, which only proposes structures, 2 runs (176 atoms): 151 to 309 s each on 4 vCPUs (AMD EPYC).", "r²SCAN relaxations of one site, in our DFT code, 2 runs (176 atoms): 209 to 372 s each on 8 vCPUs (AMD EPYC 9755).", "r²SCAN single points at the full cutoff, on the fine mesh with a search for lower electronic states, and on the coarse mesh, in our DFT code, 9 runs (176 to 177 atoms): 40 to 57 s each on one H100.", "single points in PBEsol, RPBE, optB86b-vdW, in our DFT code, 3 runs (176 to 177 atoms): 12 to 51 s each on one H100.", "a search for forms and paths with the learned potential PET-MAD-S 1.6, which only proposes structures (177 atoms): 11,105 s on 8 vCPUs (AMD EPYC).", "a stretch of the search for the lowest path, which is many r²SCAN relaxations and elastic bands, in our DFT code, 2 runs (177 atoms): 396 to 1,113 s each on one H100.", "a search for forms and paths with the learned potential PET-OMat-S 1.0, which only proposes structures (177 atoms): 6,373 s on 8 vCPUs (AMD EPYC)."]}